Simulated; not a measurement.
{"material": "amorphous Si₆₇Ta₂₆Sc₇ oxide", "family": "silicate, aluminate and oxynitride glasses", "design": {"Al": 0, "Mg": 0, "Sr": 0, "La": 0, "Y": 0, "Sc": 7, "Ta": 26, "Ti": 0, "nitrogen": 0}, "nominal_atomic_percent": {"Si": 21.65, "Ta": 8.4, "Sc": 2.26, "O": 67.69}, "method": "One small cell of this glass, which a learned potential quenched from the melt. r²SCAN in the DFT code relaxed the atoms without spin, in a cell whose volume the potential had set, and HSE06 was run on the result. A gap lies between a cell's highest filled and lowest empty levels at Γ, so tail and defect states count. The formation energy is from the elements' crystals and O₂ and N₂ molecules, with no correction. The quench is many orders of magnitude faster than any real melt's, and the glass has no hydrogen or pores, so a deposited film may be denser or lighter. This composition may crystallise or unmix when it is really melted.", "check_against_measurements": "None of these values has been checked against measurements.", "atoms_in_the_cell": {"O": 52, "Sc": 2, "Si": 17, "Ta": 6}, "shows_crystalline_order": false, "formation_energy_ev_per_atom": -2.967, "r2scan_gap_ev": 3.534, "hse06_gap_ev": 4.681, "relaxation": {"converged": true, "steps": 11, "energy_change_ev": -0.228, "largest_force_left_ev_per_angstrom": 0.016}, "structure_from_the_learned_potential": {"cubic_cell_side_angstrom": 10.634, "positions_angstrom": {"O": [[1.25, 2.664, 0.651], [4.216, 4.586, 4.39], [5.234, 7.027, 3.823], [0.281, 6.737, 3.605], [10.439, 0.614, 0.204], [6.933, 8.029, 5.581], [5.135, 0.887, 3.701], [8.818, 4.649, 2.214], [4.207, 10.555, 8.761], [5.014, 0.781, 6.352], [10.039, 4.45, 7.443], [0.481, 1.285, 3.413], [3.221, 6.835, 9.271], [3.072, 4.606, 0.108], [9.553, 7.63, 5.794], [6.361, 10.064, 0.493], [1.816, 4.82, 8.521], [6.628, 4.126, 10.02], [8.441, 0.367, 2.258], [10.076, 3.068, 5.114], [2.83, 1.375, 4.883], [6.733, 0.094, 8.321], [8.536, 10.021, 6.145], [8.021, 8.256, 8.001], [8.57, 1.889, 6.893], [3.418, 6.902, 5.629], [5.382, 2.321, 8.467], [4.563, 4.744, 8.485], [1.345, 8.514, 5.257], [0.434, 2.482, 8.865], [1.272, 7.116, 1.121], [0.211, 0.632, 6.238], [6.559, 9.227, 3.25], [9.675, 10.612, 8.444], [1.61, 3.125, 6.61], [2.876, 8.732, 7.388], [7.036, 4.094, 7.387], [9.179, 2.847, 0.094], [8.782, 9.219, 10.45], [3.418, 2.978, 2.087], [0.683, 8.937, 9.857], [3.07, 8.982, 0.164], [6.392, 4.522, 2.692], [9.99, 9.236, 3.73], [7.957, 4.66, 4.853], [5.608, 8.176, 9.267], [1.352, 4.713, 2.162], [3.766, 9.516, 5.006], [1.084, 9.608, 1.73], [7.755, 6.827, 3.359], [6.369, 2.06, 1.802], [2.872, 6.569, 3.117]], "Sc": [[7.585, 3.595, 1.002], [4.978, 3.149, 3.166]], "Si": [[5.286, 0.819, 7.951], [6.617, 7.787, 3.997], [10.606, 7.986, 4.599], [3.215, 5.219, 9.25], [0.826, 3.74, 7.891], [2.857, 8.41, 5.803], [10.605, 2.263, 10.419], [1.412, 6.272, 2.516], [4.186, 0.457, 4.983], [1.56, 8.591, 0.576], [5.939, 3.851, 8.609], [10.087, 9.967, 9.839], [9.372, 0.492, 6.941], [2.299, 3.738, 1.251], [7.777, 5.184, 3.297], [8.265, 8.436, 6.401], [3.958, 6.154, 4.268]], "Ta": [[8.652, 3.733, 6.362], [10.293, 10.592, 2.473], [3.78, 8.645, 9.069], [7.135, 9.277, 9.418], [6.542, 0.198, 2.196], [0.996, 1.963, 5.215]]}}, "structure_relaxed_by_dft": {"cubic_cell_side_angstrom": 10.634, "positions_angstrom": {"O": [[1.195, 2.717, 0.673], [4.119, 4.584, 4.352], [5.249, 6.984, 3.847], [0.283, 6.789, 3.593], [10.465, 0.614, 0.181], [6.933, 8.045, 5.561], [5.152, 0.87, 3.716], [8.824, 4.658, 2.214], [4.311, 10.483, 8.758], [5.039, 0.79, 6.356], [10.05, 4.476, 7.403], [0.478, 1.303, 3.336], [3.297, 6.789, 9.264], [3.058, 4.591, 0.108], [9.547, 7.646, 5.78], [6.35, 10.114, 0.478], [1.81, 4.83, 8.513], [6.571, 4.175, 10.068], [8.433, 0.367, 2.279], [10.091, 3.061, 5.125], [2.848, 1.343, 4.909], [6.795, 0.096, 8.298], [8.537, 10.035, 6.11], [7.995, 8.295, 7.975], [8.58, 1.895, 6.878], [3.407, 6.886, 5.639], [5.44, 2.289, 8.509], [4.534, 4.664, 8.458], [1.351, 8.531, 5.29], [0.39, 2.536, 8.885], [1.271, 7.082, 1.097], [0.208, 0.647, 6.144], [6.545, 9.195, 3.203], [9.773, 10.605, 8.37], [1.592, 3.076, 6.634], [2.89, 8.714, 7.412], [7.069, 4.082, 7.449], [9.115, 2.787, 0.107], [8.757, 9.294, 10.407], [3.396, 2.946, 2.083], [0.641, 8.909, 9.862], [3.026, 8.974, 0.139], [6.404, 4.49, 2.747], [10.009, 9.289, 3.766], [8.0, 4.681, 4.872], [5.615, 8.128, 9.325], [1.39, 4.725, 2.222], [3.792, 9.499, 5.041], [1.067, 9.576, 1.745], [7.76, 6.818, 3.363], [6.36, 2.041, 1.813], [2.866, 6.661, 3.123]], "Sc": [[7.561, 3.602, 1.029], [4.941, 3.157, 3.188]], "Si": [[5.324, 0.812, 7.947], [6.612, 7.779, 3.981], [10.622, 8.011, 4.613], [3.218, 5.176, 9.246], [0.82, 3.751, 7.889], [2.871, 8.397, 5.822], [10.563, 2.287, 10.433], [1.423, 6.297, 2.527], [4.204, 0.439, 4.99], [1.521, 8.572, 0.571], [5.942, 3.842, 8.652], [10.085, 9.992, 9.806], [9.387, 0.503, 6.895], [2.291, 3.745, 1.271], [7.786, 5.18, 3.296], [8.254, 8.454, 6.379], [3.932, 6.161, 4.26]], "Ta": [[8.644, 3.75, 6.374], [10.286, 10.596, 2.463], [3.782, 8.61, 9.081], [7.096, 9.282, 9.408], [6.543, 0.21, 2.186], [1.006, 2.005, 5.179]]}}, "run_times": ["a learned potential's quench at 7 K/ps in LAMMPS, 4 melts to a run, 4 runs (396 to 402 atoms): 3,793 to 4,425 s each on 4 vCPUs (AMD EPYC).", "a learned potential's quench of 6 small cells in LAMMPS (77 atoms): 227 s on 4 vCPUs (AMD EPYC).", "r²SCAN relaxation, 6 runs (77 to 83 atoms): 67 to 107 s each on 16 vCPUs (AMD EPYC).", "r²SCAN single point, 6 runs (77 to 83 atoms): 5 to 15 s each on 16 vCPUs (AMD EPYC, Intel Xeon).", "HSE06 single point, 6 runs (77 to 83 atoms): 19 to 43 s each on 16 vCPUs (AMD EPYC, Intel Xeon)."]}